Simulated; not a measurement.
{"material": "amorphous Ge₂₂S₇₈", "family": "chalcogenide glasses", "design": {"Ge": 22, "As": 0, "Sb": 0, "Si": 0, "Ga": 0, "chalcogens": {"S": 100}}, "nominal_atomic_percent": {"Ge": 22, "S": 78.0}, "method": "One small cell of this glass, which a learned potential quenched from the melt. r²SCAN-D3 in the DFT code relaxed the atoms without spin, in a cell whose volume the potential had set, and HSE06 was run on the result. A gap lies between a cell's highest filled and lowest empty levels at Γ. The gap without tail states leaves about four orbitals per hundred atoms out of each band. The formation energy is from the elements' crystals, with no correction. The quench is many orders of magnitude faster than any real melt's, and the glass has no hydrogen or pores, so a deposited film may be denser or lighter. This composition may crystallise or unmix when it is really melted. In tests r²SCAN-D3 lowered the potential's resting cells by 20 to 75 meV/atom, so the potential's structures are approximate.", "check_against_measurements": "None of these values has been checked against measurements.", "atoms_in_the_cell": {"Ge": 17, "S": 62}, "shows_crystalline_order": false, "formation_energy_ev_per_atom": -0.169, "r2scan_gap_ev": 2.114, "r2scan_gap_without_tail_states_ev": 2.632, "hse06_gap_ev": 2.827, "hse06_gap_without_tail_states_ev": 3.402, "relaxation": {"converged": true, "steps": 26, "energy_change_ev": -2.335, "largest_force_left_ev_per_angstrom": 0.042}, "structure_from_the_learned_potential": {"cubic_cell_side_angstrom": 13.342, "positions_angstrom": {"Ge": [[12.678, 6.244, 3.038], [0.442, 9.31, 2.262], [8.493, 11.769, 5.867], [10.816, 5.194, 5.714], [9.822, 1.632, 1.298], [9.127, 0.389, 3.792], [0.101, 3.394, 4.807], [8.079, 6.187, 3.607], [2.92, 13.306, 10.782], [5.566, 6.908, 8.194], [9.273, 1.761, 11.399], [5.469, 6.324, 1.456], [0.55, 11.384, 12.639], [12.747, 0.675, 11.199], [5.865, 0.335, 10.896], [10.344, 8.653, 2.48], [4.444, 5.533, 11.887]], "S": [[11.128, 0.792, 2.905], [6.587, 5.836, 11.267], [8.509, 11.594, 3.632], [9.55, 0.186, 12.961], [11.151, 1.854, 10.153], [2.485, 11.23, 11.531], [4.743, 8.196, 0.405], [7.916, 1.72, 2.478], [1.189, 1.06, 9.888], [11.23, 6.748, 11.108], [12.807, 4.027, 2.758], [9.053, 8.56, 12.701], [9.89, 6.207, 7.499], [12.258, 6.786, 5.164], [10.249, 10.577, 6.642], [6.347, 7.581, 10.204], [3.034, 9.766, 4.333], [7.255, 10.742, 10.303], [10.705, 8.716, 11.516], [8.981, 3.768, 12.386], [3.293, 4.457, 10.302], [12.23, 11.861, 11.24], [1.289, 7.263, 2.662], [9.296, 9.895, 0.902], [13.233, 1.326, 13.316], [4.702, 6.628, 3.536], [0.106, 9.338, 0.058], [3.396, 7.286, 7.745], [1.399, 4.757, 11.043], [7.087, 7.972, 6.893], [11.943, 9.926, 3.397], [8.936, 0.626, 5.994], [1.979, 10.835, 2.942], [4.586, 4.492, 0.504], [0.294, 5.348, 9.403], [3.231, 9.348, 7.601], [8.932, 8.178, 4.168], [6.126, 5.584, 4.6], [7.698, 6.168, 1.403], [4.525, 13.004, 9.238], [2.812, 1.862, 4.034], [6.511, 11.25, 6.794], [0.895, 1.312, 4.563], [10.476, 3.602, 0.476], [7.326, 4.218, 7.14], [12.884, 7.169, 9.902], [11.833, 3.305, 6.34], [6.146, 9.444, 5.863], [1.917, 9.704, 6.087], [0.687, 12.986, 0.883], [5.571, 4.65, 8.095], [9.591, 9.852, 8.441], [9.469, 4.506, 4.075], [9.053, 11.479, 9.578], [3.376, 3.308, 5.363], [1.821, 4.669, 5.522], [7.438, 1.696, 10.085], [8.874, 4.673, 8.41], [4.212, 1.155, 12.189], [11.14, 6.816, 1.523], [6.759, 11.872, 11.92], [3.409, 7.468, 12.34]]}}, "structure_relaxed_by_dft": {"cubic_cell_side_angstrom": 13.342, "positions_angstrom": {"Ge": [[12.924, 6.401, 3.192], [0.48, 9.634, 2.472], [8.105, 11.92, 5.783], [10.885, 5.141, 5.661], [9.552, 1.641, 1.172], [8.648, 0.469, 3.637], [0.37, 3.373, 4.829], [8.157, 6.124, 3.46], [3.007, 0.044, 10.891], [5.644, 6.93, 8.027], [9.258, 1.663, 11.219], [5.444, 6.331, 1.361], [0.744, 11.594, 12.712], [12.747, 0.795, 11.241], [5.923, 0.256, 10.81], [10.446, 8.638, 2.38], [4.23, 5.524, 11.863]], "S": [[10.727, 0.8, 2.846], [6.356, 5.717, 11.151], [8.162, 11.628, 3.57], [9.399, 0.165, 12.828], [11.187, 1.838, 10.045], [2.611, 11.292, 11.544], [4.924, 8.165, 0.148], [7.559, 1.755, 2.184], [1.292, 1.228, 10.089], [11.088, 6.267, 11.457], [0.081, 4.275, 2.803], [8.895, 8.506, 12.605], [9.897, 5.885, 7.529], [12.322, 6.792, 5.287], [10.063, 11.174, 6.635], [6.362, 7.473, 10.105], [3.21, 10.218, 4.401], [7.228, 10.849, 9.897], [10.209, 8.107, 11.09], [8.792, 3.615, 12.217], [3.29, 4.444, 10.138], [12.362, 11.955, 11.375], [1.4, 7.654, 2.936], [9.689, 9.83, 0.619], [12.947, 1.428, 0.053], [4.944, 6.862, 3.467], [0.387, 9.59, 0.245], [3.494, 7.337, 7.575], [1.246, 4.52, 10.221], [7.165, 8.053, 6.795], [11.849, 10.028, 3.436], [8.272, 0.824, 5.79], [1.833, 11.245, 3.348], [4.399, 4.546, 0.525], [0.725, 6.535, 10.193], [3.257, 9.442, 7.744], [8.954, 8.149, 3.992], [6.213, 5.584, 4.451], [7.665, 5.983, 1.294], [4.456, 13.15, 9.186], [2.837, 1.234, 4.916], [6.166, 11.186, 6.623], [0.788, 1.18, 4.564], [10.287, 3.552, 0.292], [7.276, 4.042, 6.889], [13.039, 6.691, 11.959], [11.908, 3.22, 6.127], [6.125, 9.382, 5.631], [2.067, 9.947, 6.246], [1.181, 0.175, 0.496], [5.61, 4.662, 7.903], [9.796, 10.006, 8.305], [9.55, 4.459, 4.005], [9.349, 11.15, 9.906], [2.886, 2.418, 6.572], [2.25, 4.217, 5.752], [7.558, 1.406, 9.782], [8.935, 4.145, 8.083], [4.444, 1.118, 12.267], [11.414, 6.801, 1.597], [6.646, 11.634, 11.657], [3.359, 7.534, 12.28]]}}, "run_times": ["a learned potential's quench at 0.5 K/ps in LAMMPS, 4 melts to a run, 4 runs (400 atoms): 5,302 to 5,501 s each on 4 vCPUs (AMD EPYC).", "a learned potential's quench of 6 small cells in LAMMPS (81 atoms): 240 s on 4 vCPUs (AMD EPYC).", "r²SCAN-D3 relaxation, 6 runs (79 to 81 atoms): 55 to 340 s each on 16 vCPUs (AMD EPYC, Intel Xeon).", "r²SCAN-D3 single point, 6 runs (79 to 81 atoms): 6 to 8 s each on 16 vCPUs (AMD EPYC).", "HSE06 single point, 6 runs (79 to 81 atoms): 17 to 58 s each on 16 vCPUs (AMD EPYC, Intel Xeon)."]}